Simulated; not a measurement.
{"material": "Fm-3m PbS(100) on F-43m CdSe(110)", "family": "junctions of semiconductors and insulators", "design": {"substrate": "CdSe F-43m", "film": "PbS", "fit": 1}, "method": "One abrupt interface between two stoichiometric slabs in vacuum, at 0 K, with the film strained to the substrate. Indices are on the axes of each space group's standard setting. Each crystal was relaxed beforehand in r²SCAN+rVV10 in VASP. The learned potential PET-MAD ranked its faces and endings, and with D3 chose the arrangement, and but for magnetic metals and some other magnets set the film's thinning and inner displacements and each slab's far face, which DFT holds as they are. r²SCAN+rVV10 in our DFT code (PAW, 480 eV, dipole correction) relaxed up to 6 Å on each side of the interface, and the same atoms of each slab alone, for up to three pairs of endings. The values are those of the pair with the highest work of separation less the cost of its two cuts, which is the potential's less what the bare slabs gain in DFT. Band edges are those of the unstrained bulk crystals in HSE06, plus any spin–orbit shift, lined up by the atoms' potentials in each slab's middle, and followed to the interface along any field there. The spin–orbit shifts of PbS are HSE06's own, on that build. They're how far the whole zone's edges move, against the mean potential, when the coupling is turned on. The spin–orbit shifts of CdSe are from r²SCAN in VASP.", "check_against_measurements": {"summary": "The valence offsets were compared with published measurements on 103 pairs, whatever face was measured, and the conduction offsets on 40, many of them derived from measured gaps. They were 0.91 and 0.93 eV off (root mean square). Half of the valence offsets were within 0.38 eV, but 19 missed by over 1 eV, and the worst by 3.9 eV. Sorted afterwards, those with a face that is said to be made neutral by a partly filled plane, or with a warning of a field, did no better than predicting no change, and those with a gap of over 6 eV were about 1.2 eV off. The work and the dipole are unchecked. About a fifth of the library was added after this comparison: most of its magnets, ordered alloys and semimetals, every crystal of over 24 atoms, and those with Pr, Nd or a noble gas.", "properties": {"valence offset": {"bar": "missed, with a mean error in a change of 0.92 eV, against a bar of 0.35 and 1.76 for predicting no change", "least_change_taken_as_resolved": "0.95 eV"}, "conduction offset": {"bar": "missed, with a mean error in a change of 0.70 eV, against a bar of 0.35 and 1.42 for predicting no change", "least_change_taken_as_resolved": "0.95 eV"}}}, "known_limit": "Our DFT code often warns that a k-mesh, which is shifted off Γ, lacks the crystal's symmetry. For 107 bulk crystals with that warning, the HSE06 gaps were within 0.1 eV of VASP's. Its effect on the slabs is untested.", "warnings": ["Nothing tests how far the two crystals would react in time, or whether this interface could be grown. Other faces, endings or oxygen contents can give very different values."], "caution": "Some of these results are doubtful; see the notes after them.", "substrate": {"formula": "CdSe", "space_group": "F-43m", "lattice_lengths_A": [6.111, 6.111, 6.111], "face": "(110)", "cells_in_the_ending": 1, "outer_planes_before_relaxing": "CdSe, CdSe at 2.2 Å", "on_the_relaxed_bare_face": "each element's outermost atom lies at a depth of 0.0 Å for Se and 0.7 Å for Cd", "hse06_gap_eV": 1.39, "r2scan_rvv10_gap_without_spin_orbit_coupling_eV": 1.01, "spin_orbit_coupling_included": true, "bare_ionisation_energy_eV": 6.18, "bare_electron_affinity_eV": 4.79}, "film": {"formula": "PbS", "space_group": "Fm-3m", "lattice_lengths_A": [5.944, 5.944, 5.944], "face": "(100)", "cells_in_the_ending": 1, "outer_planes_before_relaxing": "PbS, PbS at 3.0 Å", "on_the_relaxed_bare_face": "each element's outermost atom lies at a depth of 0.0 Å for Pb and 0.1 Å for S", "note": "The lattice lengths are the unstrained crystal's, and the bare levels the strained film's.", "hse06_gap_eV": 0.3, "r2scan_rvv10_gap_without_spin_orbit_coupling_eV": 0.59, "spin_orbit_coupling_included": true, "bare_ionisation_energy_eV": 4.39, "bare_electron_affinity_eV": 4.09}, "fit": "3 cells of PbS(100) on 2 of CdSe(110), with [011] along [1-10], in 52.8 Å² and 92 atoms; the film is strained by +2.8% and −3.1% in the plane and +0.2% along its normal", "values": {"valence_offset_eV": 0.67, "conduction_offset_eV": -0.42, "work_of_separation_J_per_m2": 0.51, "shortest_distance_across_A": 2.62, "interface_dipole_eV": -1.12, "alignment": "straddling (type I), with the lower conduction edge in PbS and the higher valence edge in PbS"}, "standard_errors": {}, "definitions": {"valence_offset_eV": "The film's valence edge less the substrate's.", "conduction_offset_eV": "The film's conduction edge less the substrate's.", "work_of_separation_J_per_m2": "The energy to part the interface into two relaxed slabs, with the film still strained.", "shortest_distance_across_A": "The shortest distance between an atom of the substrate and one of the film.", "interface_dipole_eV": "How far joining raises the film's levels against the substrate's, from where a common vacuum level puts them."}, "search": ["the learned potential PET-MAD, with D3's dispersion, relaxed 32 placings, and has a work of separation of 0.52 J/m² for this one", "CdSe ends, before relaxing and in one cell of its face, in CdSe, CdSe at 2.2 Å", "PbS ends, before relaxing and in one cell of its face, in PbS, PbS at 3.0 Å"], "other_endings": [], "bonding": "shortest distance across 2.62 Å (S–Cd, the film's atom first); contacts within 1.17 times their covalent radii and 0.7 Å of both atoms' shortest: S–Cd 3.8 per nm² at 2.62–2.67 Å, Pb–Se 3.8 per nm² at 2.91–2.92 Å", "structure": {"cell_A": [[4.321, 0.0, 0.0], [0.0, 12.222, 0.0], [0.0, 0.0, 60.48]], "symbols": "Cd Se Cd Se Cd Se Cd Se Cd Se Cd Se Cd Se Cd Se Cd Se Cd Se Cd Se Cd Se Cd Se Cd Se Cd Se Cd Se Cd Se Cd Se Cd Se Cd Se Cd Se Cd Se Pb S Pb S Pb S Pb S Pb S Pb S Pb S Pb S Pb S Pb S Pb S Pb S Pb S Pb S Pb S Pb S Pb S Pb S Pb S Pb S Pb S Pb S Pb S Pb S", "substrate_atoms": 44, "positions_from_the_learned_potential_A": [[0.0, 0.48, 8.33], [2.17, 1.69, 7.6], [2.17, 3.07, 9.82], [0.0, 4.6, 9.99], [0.01, 0.04, 12.15], [2.16, 1.57, 12.06], [2.16, 3.06, 14.26], [0.0, 4.58, 14.26], [0.0, 0.0, 16.42], [2.16, 1.53, 16.42], [2.16, 3.06, 18.58], [0.0, 4.58, 18.58], [0.0, 0.0, 20.74], [2.16, 1.53, 20.74], [2.16, 3.06, 22.9], [0.0, 4.58, 22.9], [4.31, 12.07, 25.16], [2.15, 1.36, 24.94], [2.15, 3.1, 26.87], [4.31, 4.55, 27.01], [4.3, 0.39, 29.37], [2.15, 1.83, 29.17], [0.0, 6.59, 8.33], [2.17, 7.8, 7.6], [2.17, 9.18, 9.82], [0.0, 10.71, 9.99], [0.01, 6.15, 12.15], [2.16, 7.68, 12.06], [2.16, 9.17, 14.26], [0.0, 10.69, 14.26], [0.0, 6.11, 16.42], [2.16, 7.64, 16.42], [2.16, 9.17, 18.58], [0.0, 10.69, 18.58], [0.0, 6.11, 20.74], [2.16, 7.64, 20.74], [2.16, 9.17, 22.9], [0.0, 10.69, 22.9], [4.32, 6.22, 24.98], [2.16, 7.74, 25.11], [2.15, 9.17, 27.34], [4.31, 10.72, 27.49], [4.31, 5.83, 29.28], [2.15, 7.37, 29.27], [4.29, 4.71, 52.88], [2.14, 6.75, 52.84], [2.13, 6.75, 50.06], [4.3, 4.72, 50.1], [4.29, 4.72, 46.95], [2.13, 6.75, 46.95], [2.13, 6.75, 43.97], [4.29, 4.72, 43.97], [4.29, 4.72, 40.99], [2.13, 6.75, 40.99], [2.13, 6.75, 38.02], [4.29, 4.72, 38.02], [4.29, 4.71, 35.06], [2.14, 6.73, 35.13], [2.13, 6.84, 32.11], [4.31, 4.69, 31.67], [4.29, 0.64, 52.88], [2.14, 2.68, 52.84], [2.13, 2.68, 50.06], [4.3, 0.64, 50.1], [4.29, 0.64, 46.95], [2.13, 2.68, 46.95], [2.13, 2.68, 43.97], [4.29, 0.64, 43.97], [4.29, 0.64, 40.99], [2.13, 2.68, 40.99], [2.13, 2.68, 38.02], [4.29, 0.64, 38.02], [4.29, 0.68, 34.97], [2.14, 2.7, 35.08], [2.13, 2.75, 31.91], [4.31, 0.51, 32.06], [4.29, 8.79, 52.88], [2.14, 10.83, 52.84], [2.13, 10.83, 50.06], [4.3, 8.79, 50.1], [4.29, 8.79, 46.95], [2.13, 10.83, 46.95], [2.13, 10.83, 43.97], [4.29, 8.79, 43.97], [4.29, 8.79, 40.99], [2.13, 10.83, 40.99], [2.13, 10.83, 38.02], [4.29, 8.79, 38.02], [4.3, 8.77, 35.0], [2.14, 10.84, 34.88], [2.13, 10.74, 32.09], [4.31, 8.75, 32.25]], "relaxed_positions_A": [[0.0, 0.48, 8.33], [2.17, 1.69, 7.6], [2.17, 3.07, 9.82], [0.0, 4.6, 9.99], [0.01, 0.04, 12.15], [2.16, 1.57, 12.06], [2.16, 3.06, 14.26], [0.0, 4.58, 14.26], [0.0, 0.0, 16.42], [2.16, 1.53, 16.42], [2.16, 3.06, 18.58], [0.0, 4.58, 18.58], [0.0, 0.0, 20.74], [2.16, 1.53, 20.74], [2.16, 3.06, 22.9], [0.0, 4.58, 22.9], [4.32, 12.08, 25.17], [2.15, 1.36, 24.93], [2.15, 3.09, 26.88], [4.31, 4.55, 27.0], [4.3, 0.38, 29.38], [2.14, 1.82, 29.17], [0.0, 6.59, 8.33], [2.17, 7.8, 7.6], [2.17, 9.18, 9.82], [0.0, 10.71, 9.99], [0.01, 6.15, 12.15], [2.16, 7.68, 12.06], [2.16, 9.17, 14.26], [0.0, 10.69, 14.26], [0.0, 6.11, 16.42], [2.16, 7.64, 16.42], [2.16, 9.17, 18.58], [0.0, 10.69, 18.58], [0.0, 6.11, 20.74], [2.16, 7.64, 20.74], [2.16, 9.17, 22.9], [0.0, 10.69, 22.9], [4.32, 6.23, 24.99], [2.16, 7.75, 25.1], [2.15, 9.17, 27.36], [4.31, 10.72, 27.47], [4.31, 5.84, 29.29], [2.15, 7.37, 29.27], [4.3, 4.7, 52.87], [2.15, 6.75, 52.83], [2.14, 6.74, 50.05], [4.31, 4.71, 50.09], [4.3, 4.71, 46.94], [2.14, 6.74, 46.94], [2.14, 6.74, 43.96], [4.3, 4.71, 43.96], [4.3, 4.71, 40.98], [2.14, 6.74, 40.98], [2.14, 6.74, 38.0], [4.3, 4.71, 38.0], [4.29, 4.71, 35.09], [2.14, 6.72, 35.12], [2.13, 6.84, 32.14], [4.31, 4.69, 31.64], [4.3, 0.63, 52.87], [2.15, 2.67, 52.83], [2.14, 2.67, 50.05], [4.31, 0.63, 50.09], [4.3, 0.63, 46.94], [2.14, 2.67, 46.94], [2.14, 2.67, 43.96], [4.3, 0.63, 43.96], [4.3, 0.63, 40.98], [2.14, 2.67, 40.98], [2.14, 2.67, 38.0], [4.3, 0.63, 38.0], [4.29, 0.67, 34.99], [2.14, 2.69, 35.06], [2.14, 2.74, 31.93], [4.31, 0.51, 32.05], [4.3, 8.78, 52.87], [2.15, 10.82, 52.83], [2.14, 10.82, 50.05], [4.31, 8.78, 50.09], [4.3, 8.78, 46.94], [2.14, 10.82, 46.94], [2.14, 10.82, 43.96], [4.3, 8.78, 43.96], [4.3, 8.78, 40.98], [2.14, 10.82, 40.98], [2.14, 10.82, 38.0], [4.3, 8.78, 38.0], [4.3, 8.78, 35.02], [2.14, 10.83, 34.89], [2.13, 10.74, 32.1], [4.31, 8.74, 32.24]], "largest_force_eV_per_A": 0.055}, "notes_on_the_results": {"warnings": ["Spin–orbit coupling may close or invert PbS's gap, so its edges may be out by a few tenths of an eV.", "The comparison with measurements had no search of the whole zone, and took every spin–orbit shift from r²SCAN, so it doesn't test how the edges of PbS are found here."]}, "run_times": ["structure search with the learned potential PET-MAD and D3 (92 atoms): 127 s on 16 vCPUs (AMD EPYC).", "r²SCAN+rVV10 potentials and edges of a bulk crystal in our DFT code, 2 runs (2 atoms): 5 to 6 s each on 16 vCPUs (AMD EPYC, Intel Xeon).", "HSE06 band edges of a bulk crystal in our DFT code, 2 runs (2 atoms): 8 to 11 s each on 16 vCPUs (AMD EPYC, Intel Xeon).", "r²SCAN+rVV10 relaxation of a slab in our DFT code, 3 runs (44 to 92 atoms): 27 to 198 s each on 16 vCPUs (AMD EPYC).", "r²SCAN+rVV10 single point of a slab in our DFT code, 3 runs (44 to 92 atoms): 29 to 192 s each on 16 vCPUs (AMD EPYC, Intel Xeon).", "HSE06 band edges of CdSe, at listed points and over the zone, in our DFT code (2 atoms): 10 s on 16 vCPUs (AMD EPYC).", "HSE06 band edges of PbS, at listed points and over the zone, in our DFT code (2 atoms): 9 s on 16 vCPUs (AMD EPYC).", "HSE06 band edges of PbS over the zone, without and with spin–orbit coupling, each started from r²SCAN, in our DFT code (2 atoms): 54 s on 16 vCPUs (Intel Xeon)."]}